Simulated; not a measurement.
{"material": "amorphous Si₆₂Ta₂₀Mg₁₈ oxynitride with 36% N", "family": "silicate, aluminate and oxynitride glasses", "design": {"Al": 0, "Mg": 18, "Sr": 0, "La": 0, "Y": 0, "Sc": 0, "Ta": 20, "Ti": 0, "nitrogen": 36}, "nominal_atomic_percent": {"Si": 23.6, "Ta": 7.61, "Mg": 6.85, "O": 39.64, "N": 22.3}, "method": "One small cell of this glass, which a learned potential quenched from the melt. r²SCAN in the DFT code relaxed the atoms without spin, in a cell whose volume the potential had set, and HSE06 was run on the result. A gap lies between a cell's highest filled and lowest empty levels at Γ, so tail and defect states count. The formation energy is from the elements' crystals and O₂ and N₂ molecules, with no correction. The quench is many orders of magnitude faster than any real melt's, and the glass has no hydrogen or pores, so a deposited film may be denser or lighter. This composition may crystallise, unmix or lose nitrogen when it is really melted.", "check_against_measurements": "None of these values has been checked against measurements.", "atoms_in_the_cell": {"Mg": 5, "N": 18, "O": 31, "Si": 19, "Ta": 6}, "shows_crystalline_order": false, "formation_energy_ev_per_atom": -2.159, "r2scan_gap_ev": 2.268, "hse06_gap_ev": 3.172, "relaxation": {"converged": true, "steps": 6, "energy_change_ev": -0.236, "largest_force_left_ev_per_angstrom": 0.037}, "structure_from_the_learned_potential": {"cubic_cell_side_angstrom": 10.145, "positions_angstrom": {"Mg": [[1.064, 8.952, 6.556], [1.498, 3.11, 2.166], [10.103, 3.321, 9.685], [0.532, 7.383, 9.833], [9.884, 5.73, 2.062]], "N": [[6.405, 4.34, 8.391], [7.351, 9.537, 0.138], [7.867, 3.06, 3.779], [3.717, 5.116, 9.029], [5.819, 6.427, 0.292], [8.487, 6.36, 7.466], [5.65, 0.826, 2.484], [0.608, 5.678, 5.796], [6.631, 5.658, 3.309], [3.721, 5.008, 2.586], [1.703, 8.208, 4.778], [7.195, 8.189, 2.478], [5.639, 6.712, 7.472], [1.79, 6.128, 0.751], [1.356, 0.747, 7.015], [7.069, 7.661, 5.366], [6.068, 1.406, 8.185], [8.119, 9.302, 7.552]], "O": [[9.129, 6.735, 3.7], [1.269, 6.161, 3.276], [6.542, 1.345, 5.485], [3.295, 0.186, 8.636], [5.441, 9.324, 6.722], [4.37, 7.661, 5.005], [5.286, 3.576, 4.21], [7.295, 4.107, 1.353], [3.297, 0.427, 1.356], [9.645, 8.089, 5.691], [3.574, 9.966, 3.88], [9.02, 6.832, 0.609], [3.915, 7.831, 9.441], [4.031, 1.207, 6.258], [8.277, 1.648, 1.343], [2.88, 4.14, 5.165], [8.295, 0.379, 3.743], [0.774, 7.457, 7.901], [9.383, 1.866, 8.464], [1.821, 3.458, 0.21], [1.186, 9.134, 0.083], [3.289, 2.373, 3.073], [7.056, 4.717, 5.847], [9.742, 3.749, 1.562], [0.783, 3.482, 3.926], [3.266, 7.736, 2.54], [0.673, 5.055, 8.692], [5.0, 3.374, 0.657], [0.703, 3.293, 6.647], [9.076, 1.578, 5.89], [3.288, 2.674, 8.116]], "Si": [[2.568, 6.265, 2.252], [1.212, 4.126, 5.317], [6.953, 5.484, 7.305], [4.019, 0.889, 2.762], [0.093, 6.051, 7.402], [5.554, 0.795, 6.644], [4.755, 6.473, 8.978], [5.53, 7.831, 6.133], [7.485, 7.095, 3.79], [6.751, 4.282, 4.34], [7.963, 1.609, 4.746], [2.899, 1.251, 7.43], [8.297, 7.914, 6.583], [8.315, 3.098, 2.1], [3.746, 3.809, 3.84], [0.092, 1.824, 6.967], [0.485, 7.017, 4.648], [3.196, 8.403, 4.101], [2.161, 4.936, 9.725]], "Ta": [[7.256, 0.118, 2.134], [2.973, 9.332, 10.131], [7.774, 0.524, 8.696], [5.616, 4.989, 1.614], [4.978, 3.289, 8.916], [7.349, 7.669, 0.653]]}}, "structure_relaxed_by_dft": {"cubic_cell_side_angstrom": 10.145, "positions_angstrom": {"Mg": [[1.09, 8.956, 6.554], [1.477, 3.112, 2.166], [10.063, 3.338, 9.665], [0.554, 7.401, 9.842], [9.913, 5.735, 2.046]], "N": [[6.429, 4.323, 8.419], [7.356, 9.514, 0.155], [7.853, 3.047, 3.77], [3.723, 5.086, 9.072], [5.788, 6.444, 0.304], [8.481, 6.375, 7.488], [5.67, 0.887, 2.513], [0.592, 5.681, 5.797], [6.615, 5.668, 3.327], [3.709, 4.99, 2.573], [1.718, 8.2, 4.774], [7.185, 8.21, 2.474], [5.628, 6.675, 7.463], [1.761, 6.102, 0.763], [1.362, 0.767, 7.029], [7.073, 7.653, 5.376], [6.11, 1.372, 8.181], [8.127, 9.33, 7.555]], "O": [[9.128, 6.753, 3.688], [1.266, 6.143, 3.289], [6.537, 1.286, 5.477], [3.339, 0.231, 8.65], [5.403, 9.275, 6.727], [4.377, 7.612, 4.975], [5.283, 3.585, 4.226], [7.274, 4.145, 1.368], [3.304, 0.443, 1.38], [9.649, 8.092, 5.71], [3.625, 9.932, 3.885], [9.037, 6.866, 0.623], [3.876, 7.82, 9.378], [4.04, 1.173, 6.265], [8.256, 1.678, 1.293], [2.86, 4.151, 5.164], [8.309, 0.375, 3.72], [0.791, 7.459, 7.917], [9.359, 1.897, 8.436], [1.787, 3.438, 0.198], [1.261, 9.151, 0.052], [3.28, 2.36, 3.115], [7.078, 4.698, 5.862], [9.715, 3.756, 1.548], [0.749, 3.489, 3.913], [3.258, 7.721, 2.522], [0.664, 5.043, 8.69], [5.033, 3.36, 0.671], [0.705, 3.297, 6.632], [9.081, 1.567, 5.872], [3.319, 2.706, 8.082]], "Si": [[2.549, 6.252, 2.26], [1.191, 4.139, 5.298], [6.958, 5.481, 7.308], [4.02, 0.888, 2.782], [0.11, 6.063, 7.41], [5.559, 0.741, 6.654], [4.724, 6.468, 8.978], [5.514, 7.798, 6.112], [7.487, 7.094, 3.79], [6.753, 4.282, 4.348], [7.949, 1.585, 4.742], [2.903, 1.287, 7.429], [8.305, 7.915, 6.584], [8.287, 3.116, 2.081], [3.737, 3.813, 3.854], [0.094, 1.836, 6.953], [0.494, 7.025, 4.65], [3.2, 8.373, 4.087], [2.141, 4.916, 9.73]], "Ta": [[7.262, 0.157, 2.134], [3.03, 9.352, 10.124], [7.786, 0.539, 8.708], [5.579, 5.014, 1.6], [4.982, 3.312, 8.935], [7.361, 7.681, 0.67]]}}, "run_times": ["a learned potential's quench at 7 K/ps in LAMMPS, 4 melts to a run, 4 runs (397 to 401 atoms): 3,838 to 3,913 s each on 4 vCPUs (AMD EPYC).", "a learned potential's quench of 6 small cells in LAMMPS (81 atoms): 254 s on 4 vCPUs (AMD EPYC).", "r²SCAN relaxation, 6 runs (79 to 81 atoms): 20 to 125 s each on 16 vCPUs (AMD EPYC, Intel Xeon).", "r²SCAN single point, 6 runs (79 to 81 atoms): 9 to 13 s each on 16 vCPUs (AMD EPYC, Intel Xeon).", "HSE06 single point, 6 runs (79 to 81 atoms): 28 to 44 s each on 16 vCPUs (Intel Xeon)."]}